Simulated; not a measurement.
{"formula": "InSiTe", "space_group": "R-3m", "property": "infrared spectrum", "method": {"name": "r²SCAN+rVV10, from the harmonic vibrations at Γ and the Born charges, with the response to a field in r²SCAN", "program": "dft", "known_error": "In our tests of r²SCAN on 200 measured infrared and Raman lines of 41 crystals, half of the frequencies were within 1.6% and nine in ten within 7%, soft ones worst, but no intensity was compared with a measurement."}, "notes": ["By symmetry, the optical modes are 3A1g + 3Eg, seen in Raman spectra alone; and 2A2u + 2Eu, seen in infrared spectra alone.", "Only a few kinds of bond are examined in naming a mode's motion, so it may also stretch others.", "The lines are at their harmonic, transverse frequencies. Stability away from Γ wasn't calculated. Intensities are areas, averaged over directions and for a mole of the formula as it's written. A relative one has the largest as 100, and is null where symmetry forbids the line. Brackets give the direction of the field that is absorbed. Only the main shares of the kinetic energy are given.", "The values leave out spin–orbit coupling.", "The remaining notes are on the crystal's structure and ground state.", "Without spin–orbit coupling, a narrow gap in r²SCAN+rVV10 of a compound of Sb, Te, Hg or Tl can be too wide as well as too narrow.", "With spin–orbit coupling a gap in r²SCAN+rVV10 is usually too narrow, so it needn't be nearer the real one than the gap without."], "caution": "The crystal's structure or ground state is in some doubt; see the notes after the results.", "structure": {"cell": {"a": 4.104, "c": 36.788}, "sites": [["In", "6c", 0, 0, 0.2463], ["Si", "6c", 0, 0, 0.1761], ["Te", "6c", 0, 0, 0.3799]], "relaxed_in": "r²SCAN+rVV10", "starting_structure": "a guess, made by putting other elements into a structure that a learned potential had relaxed, and scaling its cell"}, "values": {"infrared_active_lines": 4, "strongest_line_cm-1": 148, "its_intensity_km_per_mol": 171, "total_intensity_km_per_mol": 196, "highest_polar_longitudinal_frequency_cm-1": 289, "lines": [{"frequency_cm-1": 34, "symmetry": "Eg", "relative_intensity": null, "raman_active": true, "kinetic_energy": "Te 52%, In 48%"}, {"frequency_cm-1": 73, "symmetry": "A1g", "relative_intensity": null, "raman_active": true, "kinetic_energy": "Te 68%, In 32%"}, {"frequency_cm-1": 76, "symmetry": "Eu (⊥ c)", "relative_intensity": 1, "raman_active": false, "kinetic_energy": "Si 90%"}, {"frequency_cm-1": 148, "symmetry": "Eu (⊥ c)", "relative_intensity": 100, "raman_active": false, "kinetic_energy": "In 52%, Te 48%"}, {"frequency_cm-1": 149, "symmetry": "Eg", "relative_intensity": null, "raman_active": true, "kinetic_energy": "In 52%, Te 48%"}, {"frequency_cm-1": 162, "symmetry": "A2u (∥ c)", "relative_intensity": 7, "raman_active": false, "kinetic_energy": "Te 52%, In 30%, Si 18%"}, {"frequency_cm-1": 192, "symmetry": "A1g", "relative_intensity": null, "raman_active": true, "kinetic_energy": "In 65%, Te 32%"}, {"frequency_cm-1": 288, "symmetry": "A2u (∥ c)", "relative_intensity": 7, "raman_active": false, "kinetic_energy": "Si 71%, In 28%", "motion": "stretches In–Si"}, {"frequency_cm-1": 405, "symmetry": "A1g", "relative_intensity": null, "raman_active": true, "kinetic_energy": "Si 96%", "motion": "stretches In–Si"}, {"frequency_cm-1": 420, "symmetry": "Eg", "relative_intensity": null, "raman_active": true, "kinetic_energy": "Si 100%", "motion": "stretches Si–Si"}]}, "ground_state": {"method": "r²SCAN+rVV10", "program": "dft", "energy_above_hull_meV_per_atom": 100, "magnetic_order": "none"}, "notes_on_the_results": {"notes": ["The Born charges, as means over directions and each element's atoms, are 2.00 for In, −0.17 for Si and −1.83 for Te. A line's dipole needn't follow from the mean Born charges, since their principal values run from 1.27 to 2.37 for In and from −2.23 to −1.03 for Te.", "The remaining notes are on the crystal's structure and ground state.", "The crystal's relaxation moved far from the starting structure."]}, "run_times": {"this_property": ["r²SCAN+rVV10 finite-difference Γ-point phonons with their ground state (6 atoms, 256 k-points): 23 s on 16 vCPUs (AMD EPYC).", "r²SCAN DFPT permittivity and Born charges with their ground state (6 atoms, 256 k-points, further k-points of its own for the field's response): 61 s on 16 vCPUs (AMD EPYC).", "Together these used 22 vCPU-minutes."]}}